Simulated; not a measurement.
{"formula": "Ca2LaBiO6", "space_group": "P2_1/c", "property": "lattice thermal conductivity", "of": {"temperature_K": 300}, "method": {"name": "harmonic phonons by finite displacements in r²SCAN", "program": "Our DFT code for the forces and phonopy 4.13 for the interpolation, with our own scripts for the force constants and sums", "known_error": "In our tests of r²SCAN, 11 of 136 crystals with a measured structure had an imaginary mode, and in 7 crystals whose lowest mode was at 20i to 73i cm⁻¹, VASP's lay within 9 cm⁻¹ of it."}, "notes": ["Wavevectors q are in the reciprocal axes of the conventional cell.", "The vibrations are calculated without spin–orbit coupling, which can shift them with such heavy atoms.", "The remaining notes are on the crystal's structure and ground state.", "The gap in r²SCAN is typically 20 to 30% too narrow, by our tests."], "caution": "Some of these results are doubtful; see the notes after them.", "structure": {"cell": {"a": 5.772, "b": 6.085, "c": 10.249, "beta": 124.9}, "sites": [["Ca", "4e", 0.2434, 0.0477, 0.7332], ["La", "2a", 0, 0, 0], ["Bi", "2d", 0.5, 0, 0.5], ["O", "4e", 0.1407, 0.0856, 0.2713], ["O", "4e", 0.2406, 0.6715, 0.0457], ["O", "4e", 0.4194, 0.2157, 0.09]], "relaxed_in": "r²SCAN", "starting_structure": "a guess, made by putting other elements into a known structure and scaling its cell"}, "values": {"conductivity_W_per_m_K": null}, "ground_state": {"method": "r²SCAN", "program": "our DFT code", "energy_above_hull_meV_per_atom": 53, "magnetic_order": "none"}, "notes_on_the_results": {"notes": ["No conductivity was calculated, since the Boltzmann equation needs every phonon to be real.", "There are imaginary modes at 2 of the 8 wavevectors that were calculated. The lowest calculated mode is 69i cm⁻¹ at q = (1/2, 0, 0). It has 57% of its kinetic energy on O, 25% on La and 19% on Ca. O moves furthest. So the crystal would distort at 0 K, unless zero-point motion prevents it. Heat can make such a structure stable, which harmonic phonons can't show.", "The remaining notes are on the crystal's structure and ground state.", "The crystal lies 53 meV per atom above another structure of this formula, one from our own calculations in space group P2_1."]}, "run_times": {"this_property": ["Our DFT code, r²SCAN single point (20 atoms, 64 k-points): 33 s on 4 vCPUs (Intel Xeon).", "Our DFT code, r²SCAN single point, 144 runs: from 5 s (20 atoms, 64 k-points) to 57 s (40 atoms, 32 k-points) on 16 vCPUs, summing to 65 min.", "Our DFT code, r²SCAN DFPT permittivity and Born charges with their ground state (20 atoms, 60 k-points, further k-points of its own for the field's response): 33 s on 16 vCPUs (Intel Xeon).", "phonopy, phonon spectrum and thermal properties from given force constants (20 atoms): 6 s on 4 vCPUs (AMD EPYC).", "phonopy, phonon density of states from given force constants (20 atoms): 3 s on 4 vCPUs (AMD EPYC).", "Together these used 17 vCPU-hours."]}}